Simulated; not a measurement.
{"formula": "BaAl2O4", "space_group": "P2_12_12_1", "property": "effective masses", "method": {"name": "r²SCAN without spin–orbit coupling or phonons, as the bare bands' conductivity masses, averaged over each edge's carriers at 300 K", "program": "The DFT code and BoltzTraP2 26.3.1", "known_error": "We have no test on bands as narrow as its holes', whose masses depend strongly on the functional, and whose real carriers often hop as small polarons, while in our tests the electrons' masses of 12 semiconductors were 8% off HSE06's."}, "notes": ["A carrier's mass is the harmonic mean over directions.", "The distance to the next band is the least at one k-point, among the states within 0.1 eV of the edge.", "Coordinates of k are in the reciprocal axes of the conventional cell.", "The remaining notes are on the crystal's structure and ground state.", "The gap in r²SCAN is typically 20 to 30% too narrow, by our tests."], "values": {"electron_mass_mₑ": 0.47, "electron_masses_by_direction_mₑ": {"along a": 0.45, "along c": 0.46, "along b": 0.5}, "electron_density_of_states_mass_mₑ": 0.46, "effective_density_of_conduction_states_at_300_K_per_cm3": 7.9e+18, "conduction_bottom_at": "Γ", "distance_to_the_next_conduction_band_eV": 1.12, "hole_mass_mₑ": 4.8, "hole_masses_by_direction_mₑ": {"along b": 2.4, "along a": 7.5, "along c": 14}, "hole_density_of_states_mass_mₑ": 7.6, "effective_density_of_valence_states_at_300_K_per_cm3": 5.3e+20, "valence_top_at": "near k = (0.4, 0, 0)", "distance_to_the_next_valence_band_eV": 0.0}, "structure": {"cell": {"a": 5.226, "b": 8.827, "c": 9.04}, "sites": [["Ba", "4a", 0.0042, 0.004, 0.2523], ["Al", "4a", 0.0122, 0.3086, 0.9183], ["Al", "4a", 0.0154, 0.6993, 0.9166], ["O", "4a", 0.0705, 0.5038, 0.9209], ["O", "4a", 0.1416, 0.7634, 0.7482], ["O", "4a", 0.1826, 0.7734, 0.069], ["O", "4a", 0.1855, 0.775, 0.429]], "relaxed_in": "r²SCAN", "starting_structure": "a guess, made by putting other elements into another crystal's structure, and relaxing or resizing it with learned potentials"}, "ground_state": {"method": "r²SCAN", "program": "dft", "energy_above_hull_meV_per_atom": 0, "magnetic_order": "none"}, "notes_on_the_results": {"notes": ["The remaining notes are on the crystal's structure and ground state.", "The crystal's relaxation began in space group P2_1 with 28 atoms in the primitive cell, and ended within 0.03 Å of the higher symmetry of space group P2_12_12_1."]}, "run_times": {"this_property": ["r²SCAN single point with band energies, 6 runs (28 atoms, 24 k-points): from 17 s (bands at 46 k-points) to 56 s (bands at 320 k-points) on 16 vCPUs (AMD EPYC), summing to 4.2 min.", "r²SCAN single point with band energies (28 atoms, 24 k-points, bands at 1 k-point): 20 s on 4 vCPUs (AMD EPYC).", "BoltzTraP2, band interpolation and Boltzmann transport (28 atoms, 9 bands, 707 irreducible k-points): 33 s on 4 vCPUs (AMD EPYC).", "Together these used 71 vCPU-minutes."]}}